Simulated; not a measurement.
{"property": "local vibrational modes of a defect", "host": "β-Si₃N₄", "formula": "Si3N4", "defect": "B on a site of Si paired with P on a site of Si", "symbol": "B_Si–P_Si", "charge": "+1", "space_group_of_the_host": "P6_3/m", "series": ["Local modes of P on a site of Si paired with another defect, in β-Si₃N₄", "Local modes of B_Si–P_Si in β-Si₃N₄, by charge", "Local modes of B_Si–P_Si(+1) across hosts"], "method": "Every value is calculated by DFT, and not measured, in the plane-wave PAW program VASP 6.6.1, and is in the meta-GGA r²SCAN unless it's under another method's name. The cell has 168 sites, on the lattice of r²SCAN in our DFT code, with one mean-value k-point, a cutoff of 500 eV and the PAW files B_GW, N_GW_new, P_GW and Si. Its charge has a uniform background, and its forces no correction for that. Each run began with a rough one in PBEsol, from neutral atoms, whose mismatch in charge can set off a BRMIX warning there. The form and spin that it starts from were the lowest at this charge in HSE06, in a search of many sites, shapes and spins in our DFT code, on an earlier build, in which this charge is stable for some Fermi levels. That leaves out states whose carrier spreads into the host's bands. Such a search misses a lower form in about 4% of cases. r²SCAN relaxed that start, and moved each light atom (P#2 and B#1) by ±0.02 Å along three axes. The other force constants began as the perfect supercell's in r²SCAN, with guessed springs for new bonds. Those that a local mode needs were then calculated, by further moves along it, until at least 95% of it lay along calculated moves. That analysis is by our own code. To compare methods, r²SCAN, the screened hybrid HSE06 and the GGAs PBEsol and RPBE were each set to relax the defect in a cell of 84 sites with one k-point, and to move it there along the highest of those modes, up to three (only the highest of a degenerate set), allowing for a small change in their shape. All keep that one lattice. Each method's own would change its values. There is no dispersion term, spin–orbit coupling, temperature or zero-point expansion of the lattice.", "lab_check": "For modes of heavier atoms, r²SCAN passed a check against 45 measured lines in semiconductors, with none in an oxide. It found no mode for one. Its harmonic values of the rest were 2.0% off on average and 9% at worst, and its changes between defects in one host were 8% off, with the right sign in 269 of the 270 that were over 3%. HSE06 was about 2% off, and PBEsol and RPBE 3 to 4% too low. Over both H and heavier atoms, 45 isotope shifts were 4.6% off. Most of the measured lines were read in abstracts, reviews and tables, and no mode in a gap of the host's bands was among them.", "known_error": "Most defects' modes in such crystals differ by under 3% between this cell and a smaller one. But among those for which the smaller was given up, as here, they differed by up to 15%, and no cell larger than this one was tried. Harder PAW files at 950 eV changed 115 defects' modes by 0.5% on average and 7% at most. Moving every atom changed three defects' by at most 0.2%. A mode near a band's edge can count as local in one cell and not in another, and one can be missed if it's weakly localised, above all in a gap, or if it lies mostly on a displaced neighbour. Under 1,000 cm⁻¹ HSE06's values, which come from its forces, are now and then rough. ", "definitions": "A local mode here lies outside the perfect crystal's phonon bands (over 1% above their top, or in a gap and 2.5% clear of them), and has at least 30% of its kinetic energy on the light atoms and their neighbours. The defect's other atoms may have modes of their own, which are given apart, and only where they were calculated and lie over 2% above the bands. The point group is that of the atoms within about 3 Å of the defect, to 0.05 Å. Modes that it makes degenerate are given as one, at their mean, since the cell's shape and its k-points can split them, and can lower the point group too. Wavenumbers are harmonic unless they're called anharmonic, and are for each element's commonest isotope. Whether a mode shows in infrared absorption or Raman scattering isn't calculated. A light atom's force constants and own wavenumbers are with every other atom held, along its three principal axes, and aren't lines of a spectrum. Its quartiles are those of the wavenumbers among which its kinetic energy along that axis is shared once all atoms move. Inside the host's bands these are rough, since they rest mostly on the perfect crystal's force constants, and are no sharp lines. A small v is a vacancy.", "notes": ["In the search this charge was not stable in r²SCAN, so it may not occur in equilibrium.", "A smaller cell, of 84 sites, was tried first and given up. A light atom's bond came out 1.3% off the search's."], "structure_in_r²SCAN": {"shape": "One B lies on a 4-fold site of Si, with 4 N at 1.57 to 1.68 Å. One P lies on a 4-fold site of Si, with 4 N at 1.65 to 1.67 Å. Those two atoms are 2.97 Å apart.", "point_group": "C1", "atoms_Å": {"B#1": "0.000 0.000 0.000", "P#2": "-0.114 2.582 -1.456", "N#3": "0.050 0.865 1.306", "N#4": "-1.237 -0.961 -0.037", "N#5": "0.047 0.939 -1.392", "N#6": "-0.926 3.083 -0.102", "N#7": "1.401 3.281 -1.483", "N#8": "-0.918 3.050 -2.848", "N#9": "1.372 -0.970 -0.047", "Si#10": "0.081 -0.010 -2.878"}, "largest_force_left_eV/Å": 0.006}, "electrons_in_r²SCAN": {"net_spin_μB": 1, "moments_in_the_atoms'_spheres_μB": {"N#9": 0.43}, "least_gap_within_one_spin_at_the_k_point_eV": 0.33, "energies_of_other_net_spins_above_it_unrelaxed_with_84_sites_and_one_k_point_eV": {"3 μB": 5.29}}, "top_of_the_host's_phonon_bands_in_r²SCAN": "1121 cm⁻¹, from the force constants of a perfect cell of 168 sites. Those lack the long-range field of the longest longitudinal optical waves, which may lie higher, or in a gap. Without that field a gap among the optical bands can also close, and a mode in it then isn't listed.", "local_modes": [{"r²SCAN_wavenumber_cm⁻¹": 818, "degeneracy": 1, "lies": "in the gap between the host's phonon bands, from 735 to 854 cm⁻¹", "shares_of_its_kinetic_energy": {"N#8": 0.29, "N#6": 0.15, "P#2": 0.09, "N#9": 0.05, "N#3": 0.04, "N#7": 0.02}, "moves_for_a_longest_of_1": {"B#1": "-0.11 -0.04 0.18", "P#2": "0.00 -0.13 0.36", "N#3": "0.03 0.02 -0.39", "N#4": "0.13 0.11 -0.03", "N#5": "-0.01 0.20 -0.14", "N#6": "-0.46 0.24 -0.51", "N#7": "-0.07 0.23 -0.13", "N#8": "0.54 -0.22 -0.81", "N#9": "0.22 0.34 0.01", "Si#10": "0.00 -0.05 0.11"}, "changes_of_bonds_with_those_moves": {"P#2–N#5": -0.35, "P#2–N#6": -0.37, "P#2–N#8": 0.69, "B#1–N#4": -0.28, "B#1–N#3": -0.43, "B#1–N#5": 0.41}, "by_method_with_84_sites_and_one_k_point_cm⁻¹": {"r²SCAN": 809, "HSE06": 813, "PBEsol": 808, "RPBE": 813}, "methods'_range_as_%_of_their_mean": 0.6}, {"r²SCAN_wavenumber_cm⁻¹": 762, "degeneracy": 1, "lies": "in the gap between the host's phonon bands, from 735 to 854 cm⁻¹, but so near them that the longest longitudinal optical waves, which the cell lacks, may reach it", "shares_of_its_kinetic_energy": {"N#5": 0.31, "P#2": 0.08, "Si#10": 0.07, "B#1": 0.06, "N#6": 0.06, "N#9": 0.06, "N#4": 0.05, "N#8": 0.05}, "moves_for_a_longest_of_1": {"B#1": "-0.06 0.41 0.30", "P#2": "0.03 -0.32 0.14", "N#3": "-0.03 0.06 -0.11", "N#4": "0.38 0.18 -0.01", "N#5": "-0.03 0.31 -0.95", "N#6": "0.34 -0.03 0.30", "N#7": "0.02 -0.14 -0.01", "N#8": "-0.25 0.07 0.32", "N#9": "0.35 0.29 0.02", "Si#10": "0.07 0.11 0.32"}, "changes_of_bonds_with_those_moves": {"P#2–N#5": -0.67, "B#1–N#4": -0.19, "B#1–N#3": -0.54, "B#1–N#5": 0.98, "B#1–N#9": 0.41}, "isotopes_in_r²SCAN": [{"change": "¹⁰B in place of ¹¹B at B#1", "wavenumber_cm⁻¹": 765, "shift_cm⁻¹": 2.7}, {"change": "¹⁵N in place of ¹⁴N at N#5", "wavenumber_cm⁻¹": 755, "shift_cm⁻¹": -7.1}], "by_method_with_84_sites_and_one_k_point_cm⁻¹": {"r²SCAN": 762, "HSE06": 773, "PBEsol": 767, "RPBE": 770}, "methods'_range_as_%_of_their_mean": 1.4}], "light_atoms_in_r²SCAN": [{"atom": "P#2", "neighbours_Å": {"N#5": 1.652, "N#6": 1.656, "N#7": 1.669, "N#8": 1.674}, "principal_axes": [{"axis": "-0.40 0.40 0.83", "force_constant_eV/Å²": 47.3, "own_wavenumber_cm⁻¹": 644, "quartiles_cm⁻¹": [370, 590, 820]}, {"axis": "-0.42 0.72 -0.55", "force_constant_eV/Å²": 44.4, "own_wavenumber_cm⁻¹": 625, "quartiles_cm⁻¹": [360, 510, 760]}, {"axis": "0.82 0.56 0.12", "force_constant_eV/Å²": 40.1, "own_wavenumber_cm⁻¹": 593, "quartiles_cm⁻¹": [320, 530, 690]}]}, {"atom": "B#1", "neighbours_Å": {"N#4": 1.567, "N#3": 1.567, "N#5": 1.68, "N#9": 1.681}, "principal_axes": [{"axis": "0.40 0.67 0.63", "force_constant_eV/Å²": 24.7, "own_wavenumber_cm⁻¹": 782, "quartiles_cm⁻¹": [680, 760, 870]}, {"axis": "0.50 0.41 -0.76", "force_constant_eV/Å²": 19.0, "own_wavenumber_cm⁻¹": 685, "quartiles_cm⁻¹": [530, 700, 730]}, {"axis": "0.77 -0.61 0.17", "force_constant_eV/Å²": 10.6, "own_wavenumber_cm⁻¹": 512, "quartiles_cm⁻¹": [370, 530, 580]}]}], "bonds_by_method_with_84_sites_and_one_k_point_Å": {"mean from P#2 to N#5, N#6, N#7 and N#8": {"r²SCAN": 1.664, "HSE06": 1.663, "PBEsol": 1.667, "RPBE": 1.67}, "mean from B#1 to N#4 and N#3": {"r²SCAN": 1.565, "HSE06": 1.562, "PBEsol": 1.576, "RPBE": 1.574}}, "host_crystal": {"primitive_cell_Å": ["0.0000 0.0000 -2.9061", "3.8027 -6.5865 0.0000", "-7.6055 0.0000 0.0000"], "supercell_matrices": {"168 sites": [[0, 2, 1], [0, 1, -1], [-4, -1, 0]], "84 sites": [[2, 1, 0], [2, -1, -1], [-2, 0, -1]]}}, "run_times": ["r²SCAN relaxation, force constants and local modes, in VASP, in the small cell (84 atoms): 14,770 s on 16 vCPUs (Intel Xeon).", "r²SCAN relaxation, force constants and local modes, in VASP, in the main cell (168 atoms): 15,911 s on 32 vCPUs (Intel Xeon).", "r²SCAN relaxation and displacements, in VASP, in the small cell (84 atoms): 1,190 s on 16 vCPUs (AMD EPYC).", "HSE06 relaxation and displacements, in VASP, in the small cell (84 atoms): 1,520 s on 32 vCPUs (AMD EPYC).", "PBEsol relaxation and displacements, in VASP, in the small cell (84 atoms): 413 s on 16 vCPUs (Intel Xeon).", "RPBE relaxation and displacements, in VASP, in the small cell (84 atoms): 560 s on 16 vCPUs (Intel Xeon).", "r²SCAN single point at another spin, in VASP, in the small cell (84 atoms): 229 s on 16 vCPUs (Intel Xeon)."]}